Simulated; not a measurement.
{"subject": "Segregation of Ta to the Σ11 (113)[1-10] symmetric tilt boundary of Rh (fcc)", "series": ["Guests at the Σ11 (113)[1-10] symmetric tilt boundary of Rh (fcc), in which the guest changes", "Ta at the grain boundaries of Rh (fcc), in which the boundary changes", "Ta at the Σ11 (113)[1-10] symmetric tilt boundary of fcc metals, in which the host changes"], "method": "Plane-wave PAW r²SCAN, at a cutoff of 450 eV, with no spin–orbit coupling, zero-point energy or entropy. The periodic cell has 168 sites and one guest for every 0.84 nm² of the boundary, 8.9 Å from its images. Its size is fixed, and its second boundary, whose atoms are held, is 13.9 Å away. The learned potential PET-MAD proposed forms at the boundary from 19 starts. r²SCAN relaxed 4 of those forms, mostly the likeliest to be lowest. The perfect crystal, in a cell of 108 sites, was searched likewise. The starts had the guest both on sites and in holes, and an atom that it replaces goes to the perfect crystal. A guest beside a vacancy wasn't tried, and a large one may lie lower there. Relaxations ran to 0.015 eV/Å, looser than the program's default, on 5 k-points with a Gaussian smearing of 0.25 eV. Each energy is a single point on 24 k-points, at a smearing of 0.15 eV, with a search for lower electronic states, extrapolated to no smearing. In those the program solves a few k-points and interpolates to the rest, which isn't its default, and the search's trials take a coarser mesh. The other cells' meshes are about as dense. The other methods are such single points on r²SCAN's lowest structures, scaled to their own volume of Rh: PBEsol (360 eV, lengths × 0.9943) and RPBE (360 eV, lengths × 1.0142). Neighbours are an element's atoms up to 1.25 times as far as its nearest. A segregation energy is a form's energy less that of the guest's lowest form in the perfect crystal, so a negative one means that the boundary binds it. Whether the guest would dissolve or precipitate isn't tested.", "known_errors": "In our tests on 14 cases in metals, twice the area moved the lowest segregation energy by 0.04 eV on average (6% of the mean size, and at most 0.20 eV), and the change in the work of separation by 0.05 eV on average (5% of the mean size, and at most 0.39 eV). Harder searches on other potentials found a form over 0.05 eV lower, in the bulk or at the boundary, in none of 40 random cases, and on the faces in 1 of 40.", "lab_check": "This sort missed its lab check, of segregation energies in metals. Differences between guests' enthalpies in one metal were off by 0.43 eV, or 139% of their measured size. The median of three of our higher-energy boundaries stood for a polycrystal. Ours is the lowest site's energy at 0 K, while a measurement is made hot, and averages over many sites.", "clean_boundary": {"method": "r²SCAN", "crystal": "fcc", "sigma": 11, "disorientation_deg": 50.48, "energy_J_m2": 0.515, "excess_volume_A": 0.12, "work_of_separation_J_m2": 4.86, "roomiest_hole_radius_A": 2.05, "roomiest_hole_radius_in_the_bulk_A": 1.9, "repeat_in_coincidence_cells": 1, "found_by": "A search of 3,020 trials on interatomic potentials, ranked by the learned PET-MAD, varied the grains' slide, the boundary's number of atoms and its repeat, at the crystal's composition. r²SCAN relaxed the lowest candidates, and this is the lowest of those that ended soundly, or the simplest that ties with it."}, "in_the_perfect_crystal": [{"form": "in place of Rh", "r²SCAN": {"site_without_the_guest": {"neighbours": "12 Rh at a mean 2.69 Å", "Voronoi_volume_A3": 13.7}, "guest_to_neighbours_A": {"Rh": [2.69, 2.69, 2.69, 2.69, 2.69, 2.69, 2.69, 2.69, 2.69, 2.69, 2.69, 2.69]}, "guest_Voronoi_volume_A3": 13.7, "largest_move_of_the_host_A": 0.03, "guest_Bader_charge_e": 1.62}}], "at_the_boundary": [{"form": "in place of Rh, 1.3 Å from the plane", "such_places_per_nm2": 16.7, "r²SCAN": {"site_without_the_guest": {"neighbours": "11 Rh at a mean 2.67 Å", "Voronoi_volume_A3": 14.1}, "guest_to_neighbours_A": {"Rh": [2.5, 2.66, 2.67, 2.67, 2.68, 2.68, 2.69, 2.69, 2.73, 2.73, 2.74]}, "guest_Voronoi_volume_A3": 14.2, "largest_move_of_the_host_A": 0.04, "guest_Bader_charge_e": 1.61, "segregation_energy_eV": -0.02}}, {"form": "in place of Rh, on the plane (the roomiest site)", "such_places_per_nm2": 8.35, "r²SCAN": {"site_without_the_guest": {"neighbours": "12 Rh at a mean 2.73 Å", "Voronoi_volume_A3": 14.5}, "guest_to_neighbours_A": {"Rh": [2.69, 2.69, 2.7, 2.7, 2.71, 2.71, 2.71, 2.71, 2.77, 2.77, 2.77, 2.77]}, "guest_Voronoi_volume_A3": 14.5, "largest_move_of_the_host_A": 0.04, "guest_Bader_charge_e": 1.62, "segregation_energy_eV": 0.0}}, {"form": "in place of Rh, 2.3 Å from the plane", "such_places_per_nm2": 16.7, "r²SCAN": {"site_without_the_guest": {"neighbours": "12 Rh at a mean 2.69 Å", "Voronoi_volume_A3": 13.8}, "guest_to_neighbours_A": {"Rh": [2.64, 2.64, 2.64, 2.69, 2.69, 2.71, 2.71, 2.71, 2.71, 2.72, 2.73, 2.73]}, "guest_Voronoi_volume_A3": 13.8, "largest_move_of_the_host_A": 0.04, "guest_Bader_charge_e": 1.61, "segregation_energy_eV": 0.01}}, {"form": "in place of Rh, 3.5 Å from the plane (the tightest site)", "such_places_per_nm2": 16.7, "r²SCAN": {"site_without_the_guest": {"neighbours": "12 Rh at a mean 2.68 Å", "Voronoi_volume_A3": 13.6}, "guest_to_neighbours_A": {"Rh": [2.66, 2.66, 2.69, 2.69, 2.69, 2.69, 2.69, 2.69, 2.7, 2.7, 2.7, 2.7]}, "guest_Voronoi_volume_A3": 13.7, "largest_move_of_the_host_A": 0.05, "guest_Bader_charge_e": 1.62, "segregation_energy_eV": 0.04}}], "lowest_form": {"segregation_energy_eV": {"r²SCAN": -0.02, "PBEsol": -0.04, "RPBE": -0.02}, "agreement": "In r²SCAN, PBEsol and RPBE the value is within 0.05 eV of zero."}, "cohesion": {"method": "The cell is parted at the weakest cut that was found for the clean boundary (others may be as weak) by 13 Å of vacuum, with a dipole correction, and relaxed. The change in the work of separation is the guest's energy on the faces less that in its lowest form at the boundary (Rice and Wang's measure), so a positive one strengthens it and a negative one embrittles it. This is ideal brittle parting, with no plasticity, and it matters only as far as the guest gathers there. r²SCAN relaxed 2 of the potential's forms on the faces.", "lab_check": "This sort passed its lab check, of the sign of a guest's effect on cohesion in metals. Most of those measurements are loose, and the size of the change is unchecked.", "with_the_guest_in_its_lowest_form_on_or_just_under_either_face": {"form": "in place of Rh, 2.1 Å beneath the outermost plane of a face", "r²SCAN": {"site_without_the_guest": {"neighbours": "12 Rh at a mean 2.67 Å", "Voronoi_volume_A3": 13.5}, "guest_to_neighbours_A": {"Rh": [2.57, 2.57, 2.68, 2.68, 2.69, 2.69, 2.69, 2.7, 2.7, 2.71, 2.72, 2.72]}, "guest_Voronoi_volume_A3": 13.6, "largest_move_of_the_host_A": 0.06, "guest_Bader_charge_e": 1.64, "change_in_work_function_eV": -0.04, "segregation_energy_eV": -0.07}, "change_in_work_of_separation_eV_per_guest": {"r²SCAN": -0.05, "PBEsol": -0.05, "RPBE": -0.06}, "at_this_coverage": {"r²SCAN": {"J_m2": -0.01, "percent_of_the_clean_work": -0.2}}, "agreement": "In RPBE it lowers the work of separation of the boundary. In r²SCAN and PBEsol the value is within 0.05 eV of zero. They span 0.01 eV, or 17% of the largest."}, "with_the_guest_left_where_that_cut_finds_it": {"form": "in place of Rh, 0.9 Å beneath the outermost plane of a face", "r²SCAN": {"site_without_the_guest": {"neighbours": "10 Rh at a mean 2.68 Å"}, "guest_to_neighbours_A": {"Rh": [2.58, 2.59, 2.59, 2.69, 2.69, 2.73, 2.73, 2.74, 2.74, 2.75]}, "guest_Voronoi_volume_A3": 17.5, "largest_move_of_the_host_A": 0.12, "guest_Bader_charge_e": 1.58, "change_in_work_function_eV": -0.05, "segregation_energy_eV": 0.01}, "change_in_work_of_separation_eV_per_guest": {"r²SCAN": 0.03, "PBEsol": -0.01, "RPBE": 0.06}, "at_this_coverage": {"r²SCAN": {"J_m2": 0.01, "percent_of_the_clean_work": 0.1}}, "agreement": "In RPBE it raises the work of this parting, which isn't the easiest. In r²SCAN and PBEsol the value is within 0.05 eV of zero. They span 0.07 eV, or 117% of the largest."}}, "structure": {"about": "The lowest form at the boundary, relaxed in r²SCAN, in Å, from the guest outwards. The boundary is normal to z.", "cell": [[9.406, 4.457, 0.0], [0.0, 8.913, 0.0], [0.0, 0.0, 27.75]], "atoms": "Ta 0.00 0.00 0.00; Rh 0.00 0.04 2.50; Rh 0.00 -2.43 -1.09; Rh 1.35 2.02 -1.10; Rh -1.34 2.02 -1.10; Rh -1.34 -0.41 -2.29; Rh 1.34 -0.41 -2.29; Rh 2.69 -0.01 -0.04; Rh -2.69 -0.01 -0.04; Rh 1.37 -2.02 1.22; Rh -1.38 -2.03 1.22; Rh 0.00 2.45 1.23; Rh 2.68 0.01 2.49; Rh -2.69 0.01 2.49; Rh -2.68 -2.43 -1.11; Rh 2.68 -2.43 -1.11; Rh 0.00 1.62 -3.42; Rh 2.68 2.43 1.22; Rh -2.69 2.43 1.22; Rh 0.00 -2.42 3.55; Rh -1.35 2.03 3.56; Rh 1.35 2.03 3.56; Rh 0.00 4.02 -2.30; Rh 0.00 -0.80 -4.57; Rh -1.34 -2.83 -3.43; Rh 1.34 -2.83 -3.43; Rh -4.03 2.03 -1.11; Rh -2.69 1.62 -3.43; Rh 4.03 2.03 -1.11; Rh 2.69 1.62 -3.43; Rh -1.34 -4.45 -0.05; Rh -4.03 -0.40 -2.29; Rh 4.03 -0.40 -2.29; Rh 1.34 4.46 -0.05; Rh 4.04 -2.02 1.22; Rh -4.04 -2.02 1.22; Rh 1.35 -0.42 4.76; Rh -1.35 -0.42 4.76; Rh -2.68 -2.42 3.55; Rh 2.68 -2.42 3.55; Rh -1.34 -4.45 2.50; Rh 1.34 4.47 2.50; Rh -2.70 -0.81 -4.60; Rh 2.71 -0.81 -4.60; Rh 2.69 4.07 -2.30; Rh -4.03 2.03 3.55; Rh 4.03 2.03 3.55; Rh -4.00 -4.45 -0.05; Rh 4.00 4.47 -0.05; Rh -1.34 1.21 -5.72; Rh 1.34 1.21 -5.72; Rh -2.69 -4.84 -2.31; Rh -4.03 -2.83 -3.43; Rh -1.34 3.65 -4.57; Rh 1.35 3.65 -4.58; Rh 0.00 1.62 5.87; Rh 4.03 -0.41 4.73; Rh -4.03 -0.41 4.73; Rh 0.00 4.05 4.74; Rh -4.03 -4.45 2.49; Rh 4.02 4.47 2.49; Rh 0.00 -3.24 -5.72; Rh -1.34 -2.84 5.87; Rh 1.34 -2.84 5.87; Rh -2.69 1.62 5.87; Rh 2.69 1.62 5.87; Rh 2.69 4.05 4.73; Rh 0.00 -0.81 7.02; Rh 1.34 -1.22 -6.87; Rh -1.34 -1.22 -6.87; Rh -2.68 -3.24 -5.72; Rh -4.03 1.22 -5.72; Rh 4.03 3.65 -4.58; Rh 4.03 1.22 -5.72; Rh -2.69 -4.86 4.73; Rh -2.69 -0.81 7.02; Rh 2.69 -0.81 7.02; Rh 0.00 3.24 -6.87; Rh -4.03 -2.83 5.87; Rh -1.34 3.65 7.02; Rh 1.35 3.65 7.02; Rh 0.00 0.81 -8.01; Rh 2.69 3.24 -6.87; Rh -4.03 -1.22 -6.87; Rh 4.03 -1.22 -6.87; Rh -4.03 -5.27 -4.58; Rh 4.03 6.08 -3.43; Rh -1.34 1.22 8.16; Rh 1.34 1.22 8.16; Rh 2.69 0.81 -8.01; Rh -2.69 0.81 -8.01; Rh 2.69 5.67 -5.72; Rh 0.00 -3.24 8.16; Rh 4.03 3.65 7.02; Rh -1.34 -3.65 -8.01; Rh 1.34 -3.65 -8.01; Rh -2.69 -3.24 8.16; Rh -4.03 1.22 8.16; Rh 4.03 1.22 8.16; Rh 0.00 -1.62 -9.15; Rh -2.69 -5.67 -6.87; Rh 4.03 6.08 5.87; Rh 1.34 -1.22 9.31; Rh -1.34 -1.22 9.31; Rh -4.03 -5.26 7.02; Rh -1.34 2.84 -9.15; Rh -2.69 -1.62 -9.15; Rh 1.35 2.84 -9.15; Rh 2.69 -1.62 -9.15; Rh -4.03 -3.65 -8.01; Rh 0.00 3.24 9.31; Rh 4.03 -1.22 9.31; Rh -4.03 -1.22 9.31; Rh 2.69 3.24 9.31; Rh 2.69 5.67 8.16; Rh 4.04 2.84 -9.15; Rh 4.03 5.26 -8.01; Rh -1.34 0.41 -10.33; Rh 1.34 0.41 -10.33; Rh 0.00 0.81 10.45; Rh 2.69 0.81 10.45; Rh -2.69 0.81 10.45; Rh 0.00 -4.05 -10.33; Rh -4.03 0.41 -10.33; Rh 4.03 0.41 -10.33; Rh 1.34 -3.65 10.45; Rh -1.34 -3.65 10.45; Rh -2.69 -5.67 9.31; Rh -2.69 -4.05 -10.33; Rh 0.00 2.42 -11.39; Rh -1.34 -2.03 -11.39; Rh 1.34 -2.03 -11.39; Rh -4.03 -6.07 -9.15; Rh 0.00 -1.62 11.59; Rh 2.69 4.86 -10.33; Rh -4.03 -3.65 10.45; Rh -2.69 2.42 -11.39; Rh 2.69 2.42 -11.39; Rh -2.69 -1.62 11.59; Rh 2.69 -1.62 11.59; Rh 1.34 2.84 11.59; Rh -1.34 2.84 11.59; Rh -4.03 -2.03 -11.39; Rh 4.03 -2.03 -11.39; Rh 4.03 5.27 10.45; Rh 4.03 2.84 11.59; Rh 0.00 0.00 -12.65; Rh 1.34 0.40 12.77; Rh -1.34 0.40 12.77; Rh -2.69 -0.01 -12.65; Rh 2.69 0.00 -12.65; Rh 0.00 -4.05 12.77; Rh 4.03 0.40 12.77; Rh -4.03 0.40 12.77; Rh 1.34 4.45 -12.65; Rh -1.34 -4.46 -12.65; Rh -2.69 -4.05 12.77; Rh -4.03 -6.07 11.59; Rh 2.69 4.86 12.77; Rh 4.03 4.45 -12.65; Rh -4.03 -4.46 -12.65; Rh 0.00 2.42 13.83; Rh -1.34 -2.03 13.83; Rh 1.34 -2.03 13.83; Rh -2.69 2.42 13.83; Rh 2.69 2.42 13.83; Rh -4.03 -2.03 13.83; Rh 4.03 -2.03 13.83"}, "run_times": ["relaxations with the learned potential PET-MAD, which propose the guest's sites, 3 runs (108 to 168 atoms): 176 to 203 s each on 16 vCPUs (AMD EPYC).", "r²SCAN relaxation, 4 runs (108 to 109 atoms): 100 to 541 s each on 8 vCPUs (AMD EPYC).", "r²SCAN single point, with a search for lower electronic states, in the DFT code, 3 runs (108 to 168 atoms): 33 to 257 s each on one H200.", "r²SCAN single point, with a search for lower electronic states, in the DFT code, 3 runs (108 to 168 atoms): 37 to 297 s each on one H100.", "PBEsol stresses of the perfect crystal, for its lattice, in the DFT code (1 atoms): 6 s on 16 vCPUs (AMD EPYC).", "PBEsol single point, with a search for lower electronic states, in the DFT code, 2 runs (108 atoms): 144 to 240 s each on 8 vCPUs (AMD EPYC).", "RPBE stresses of the perfect crystal, for its lattice, in the DFT code (1 atoms): 5 s on 16 vCPUs (AMD EPYC).", "RPBE single point, with a search for lower electronic states, in the DFT code, 2 runs (108 atoms): 247 to 378 s each on 8 vCPUs (AMD EPYC).", "r²SCAN relaxation, 7 runs (168 atoms): 12 to 26 s each on one H200.", "r²SCAN relaxation, 3 runs (168 atoms): 12 to 23 s each on one H100.", "r²SCAN single point, with a search for lower electronic states, in the DFT code, 4 runs (168 atoms): 1,928 to 2,252 s each on 16 vCPUs (AMD EPYC).", "PBEsol single point, with a search for lower electronic states, in the DFT code, 4 runs (168 atoms): 37 to 48 s each on one H200.", "PBEsol single point, with a search for lower electronic states, in the DFT code (168 atoms): 33 s on one H100.", "RPBE single point, with a search for lower electronic states, in the DFT code, 3 runs (168 atoms): 37 to 48 s each on one H200.", "RPBE single point, with a search for lower electronic states, in the DFT code, 2 runs (168 atoms): 42 to 52 s each on one H100."]}